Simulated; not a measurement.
{"series": "Diffusion of N along interfaces of W (bcc)", "what_changes": "the liner or cap", "about": "These values are gathered from the members' own records, and the series may have further members that aren't given here. A pair of members is compared in the methods that have both. The methods disagree on it if two put it in opposite orders, each by more than any stated margin, and it's otherwise too close to tell if one is within that margin. Signs are counted likewise. A percentage is null where the mean size is within the margin. Agreement between methods doesn't show that they're right.", "quantities": [{"quantity": "activation energy in the easiest direction, in eV", "methods_and_checks": ["r²SCAN forms and saddles in the DFT code, from a learned potential's search, with the other methods as single points on those structures, scaled to their own lattices. They're at 0 K, with one defect in a small periodic cell. Each activation energy counts from the lowest state in its own cell, so an interface that binds the mover can have a higher one than the crystal and still carry more. H, B, C, N and O were made to travel only as interstitials. Guests weren't tried inside the liner or cap. This sort missed its lab check, of activation energies along wires' interfaces. Differences between liners or caps were off by 0.39 eV, or 128% of their measured size. Real liners and caps are often amorphous, and ours are crystals."], "members": [{"member": "coherent interface of W(001) with TiN(001)", "r²SCAN": 1.56, "PBEsol": 1.51, "RPBE": 1.37}, {"member": "coincidence interface of W(001) with TiN(001)", "note": "For N on a site, at the interface: the host can rebuild around it into a structure that is 0.06 eV lower in r²SCAN, at the relaxations' settings. That was set aside, so its forms here are only metastable.", "r²SCAN": 2.43, "PBEsol": 2.37, "RPBE": 2.23}, {"member": "coincidence interface of W(110) with N-terminated TiN(111)", "r²SCAN": 2.33, "PBEsol": 2.54, "RPBE": 2.12}], "agreement": {"margin": 0.05, "all methods": {"on_each_member's_sign": {"agree": 3, "disagree": 0}, "on_each_pair's_order": {"agree": 2, "disagree": 1}}, "PBEsol against r²SCAN": {"on_each_member's_sign": {"agree": 3, "disagree": 0}, "on_each_pair's_order": {"agree": 2, "disagree": 1}, "mean_difference": 0.0333, "mean_absolute_difference_as_percent_of_the_mean_size": 5.1, "mean_absolute_difference_in_changes_between_members_as_percent_of_their_mean_size": 31.0}, "RPBE against r²SCAN": {"on_each_member's_sign": {"agree": 3, "disagree": 0}, "on_each_pair's_order": {"agree": 3, "disagree": 0}, "mean_difference": -0.2, "mean_absolute_difference_as_percent_of_the_mean_size": 9.5, "mean_absolute_difference_in_changes_between_members_as_percent_of_their_mean_size": 2.3}}}, {"quantity": "segregation energy of the lowest state, in eV (negative where it's bound)", "methods_and_checks": ["r²SCAN forms and saddles in the DFT code, from a learned potential's search, with the other methods as single points on those structures, scaled to their own lattices. They're at 0 K, with one defect in a small periodic cell. Each activation energy counts from the lowest state in its own cell, so an interface that binds the mover can have a higher one than the crystal and still carry more. H, B, C, N and O were made to travel only as interstitials. Guests weren't tried inside the liner or cap. This sort missed its lab check, of activation energies along wires' interfaces. Differences between liners or caps were off by 0.39 eV, or 128% of their measured size. Real liners and caps are often amorphous, and ours are crystals."], "members": [{"member": "coherent interface of W(001) with TiN(001)", "r²SCAN": -1.61, "PBEsol": -1.57, "RPBE": -1.44}, {"member": "coincidence interface of W(001) with TiN(001)", "note": "For N on a site, at the interface: the host can rebuild around it into a structure that is 0.06 eV lower in r²SCAN, at the relaxations' settings. That was set aside, so its forms here are only metastable.", "r²SCAN": -3.4, "PBEsol": -3.26, "RPBE": -3.15}, {"member": "coincidence interface of W(110) with N-terminated TiN(111)", "r²SCAN": -2.35, "PBEsol": -2.14, "RPBE": -2.03}], "agreement": {"margin": 0.05, "all methods": {"on_each_member's_sign": {"agree": 3, "disagree": 0}, "on_each_pair's_order": {"agree": 3, "disagree": 0}}, "PBEsol against r²SCAN": {"on_each_member's_sign": {"agree": 3, "disagree": 0}, "on_each_pair's_order": {"agree": 3, "disagree": 0}, "mean_difference": 0.13, "mean_absolute_difference_as_percent_of_the_mean_size": 5.3, "mean_absolute_difference_in_changes_between_members_as_percent_of_their_mean_size": 9.5}, "RPBE against r²SCAN": {"on_each_member's_sign": {"agree": 3, "disagree": 0}, "on_each_pair's_order": {"agree": 3, "disagree": 0}, "mean_difference": 0.247, "mean_absolute_difference_as_percent_of_the_mean_size": 10.1, "mean_absolute_difference_in_changes_between_members_as_percent_of_their_mean_size": 8.4}}}, {"quantity": "activation energy in the easiest direction less the perfect crystal's, in eV", "methods_and_checks": ["r²SCAN forms and saddles in the DFT code, from a learned potential's search, with the other methods as single points on those structures, scaled to their own lattices. They're at 0 K, with one defect in a small periodic cell. Each activation energy counts from the lowest state in its own cell, so an interface that binds the mover can have a higher one than the crystal and still carry more. H, B, C, N and O were made to travel only as interstitials. Guests weren't tried inside the liner or cap. This sort missed its lab check, of activation energies along wires' interfaces. Differences between liners or caps were off by 0.39 eV, or 128% of their measured size. Real liners and caps are often amorphous, and ours are crystals."], "members": [{"member": "coherent interface of W(001) with TiN(001)", "r²SCAN": 0.74, "PBEsol": 0.75, "RPBE": 0.69}, {"member": "coincidence interface of W(001) with TiN(001)", "note": "For N on a site, at the interface: the host can rebuild around it into a structure that is 0.06 eV lower in r²SCAN, at the relaxations' settings. That was set aside, so its forms here are only metastable.", "r²SCAN": 1.61, "PBEsol": 1.61, "RPBE": 1.56}, {"member": "coincidence interface of W(110) with N-terminated TiN(111)", "r²SCAN": 1.51, "PBEsol": 1.78, "RPBE": 1.45}], "agreement": {"margin": 0.05, "all methods": {"on_each_member's_sign": {"agree": 3, "disagree": 0}, "on_each_pair's_order": {"agree": 2, "disagree": 1}}, "PBEsol against r²SCAN": {"on_each_member's_sign": {"agree": 3, "disagree": 0}, "on_each_pair's_order": {"agree": 2, "disagree": 1}, "mean_difference": 0.0933, "mean_absolute_difference_as_percent_of_the_mean_size": 7.3, "mean_absolute_difference_in_changes_between_members_as_percent_of_their_mean_size": 31.0}, "RPBE against r²SCAN": {"on_each_member's_sign": {"agree": 3, "disagree": 0}, "on_each_pair's_order": {"agree": 3, "disagree": 0}, "mean_difference": -0.0533, "mean_absolute_difference_as_percent_of_the_mean_size": 4.1, "mean_absolute_difference_in_changes_between_members_as_percent_of_their_mean_size": 1.1}}}, {"quantity": "activation energy of that mover's dilute flux in the easiest direction less the perfect crystal's, in eV (with the segregation energy counted)", "methods_and_checks": ["r²SCAN forms and saddles in the DFT code, from a learned potential's search, with the other methods as single points on those structures, scaled to their own lattices. They're at 0 K, with one defect in a small periodic cell. Each activation energy counts from the lowest state in its own cell, so an interface that binds the mover can have a higher one than the crystal and still carry more. H, B, C, N and O were made to travel only as interstitials. Guests weren't tried inside the liner or cap. This sort missed its lab check, of activation energies along wires' interfaces. Differences between liners or caps were off by 0.39 eV, or 128% of their measured size. Real liners and caps are often amorphous, and ours are crystals."], "members": [{"member": "coherent interface of W(001) with TiN(001)", "r²SCAN": -0.87, "PBEsol": -0.82, "RPBE": -0.75}, {"member": "coincidence interface of W(001) with TiN(001)", "note": "For N on a site, at the interface: the host can rebuild around it into a structure that is 0.06 eV lower in r²SCAN, at the relaxations' settings. That was set aside, so its forms here are only metastable.", "r²SCAN": -1.79, "PBEsol": -1.65, "RPBE": -1.59}, {"member": "coincidence interface of W(110) with N-terminated TiN(111)", "r²SCAN": -0.84, "PBEsol": -0.36, "RPBE": -0.59}], "agreement": {"margin": 0.05, "all methods": {"on_each_member's_sign": {"agree": 3, "disagree": 0}, "on_each_pair's_order": {"agree": 2, "disagree": 0, "too_close_to_tell": 1}}, "PBEsol against r²SCAN": {"on_each_member's_sign": {"agree": 3, "disagree": 0}, "on_each_pair's_order": {"agree": 2, "disagree": 0, "too_close_to_tell": 1}, "mean_difference": 0.223, "mean_absolute_difference_as_percent_of_the_mean_size": 19.1, "mean_absolute_difference_in_changes_between_members_as_percent_of_their_mean_size": 45.3}, "RPBE against r²SCAN": {"on_each_member's_sign": {"agree": 3, "disagree": 0}, "on_each_pair's_order": {"agree": 2, "disagree": 0, "too_close_to_tell": 1}, "mean_difference": 0.19, "mean_absolute_difference_as_percent_of_the_mean_size": 16.3, "mean_absolute_difference_in_changes_between_members_as_percent_of_their_mean_size": 13.7}}}]}